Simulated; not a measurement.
{"material": "P4/mmm MnPt(110) on P-62m CaAgP(10-10)", "family": "metals on semiconductors and insulators", "design": {"substrate": "CaAgP", "film": "MnPt", "fit": 1}, "method": "One abrupt interface between two stoichiometric slabs in vacuum, at 0 K, with the film strained to the substrate. Indices are on the axes of each space group's standard setting. Each crystal was relaxed beforehand in r²SCAN+rVV10 in VASP. The learned potential PET-MAD ranked its faces and endings, and with D3 chose the arrangement, and but for magnetic metals and some other magnets set the film's thinning and inner displacements and each slab's far face, which DFT holds as they are. r²SCAN+rVV10 in our DFT code (PAW, 480 eV, dipole correction) relaxed up to 6 Å on each side of the interface, and the same atoms of each slab alone, for up to three pairs of endings. The values are those of the pair with the highest work of separation less the cost of its two cuts, which is the potential's less what the bare slabs gain in DFT. Band edges are those of the unstrained bulk crystals in HSE06, plus any spin–orbit shift from r²SCAN in VASP, lined up by the atoms' potentials in each slab's middle, and followed to the interface along any field there.", "check_against_measurements": {"summary": "The barriers were compared with published measurements on 249 pairs, whatever face was measured and with a pair's two barriers related by its measured gap, and were 0.45 eV off for electrons and 0.53 for holes (root mean square), with the largest misses on wide gaps. Their differences between two substrates under one metal beat predicting none, though for electrons only narrowly without the gaps of over 5 eV, but those between two metals on one substrate didn't: they were 0.44 eV off against 0.38, though 70% of those measured at 0.2 eV or more had the right sign. The works were compared with those of 62 pairs, mostly from liquid drops on ceramics or glass and then raised by 28% (the median by which the solid metals' calculated surface energies exceed their liquids' measured surface tensions), and were 0.76 J/m² too high on average, most of all on nitrides, SiC and diamond, and their differences were worse than predicting none (1.04 against 0.54 J/m²). The dipole is unchecked. Where two metals' barriers were calculated to differ by 0.65 eV or more, the measured difference was typically a third of that, so a ranking of metals is the calculation's, and may not hold in real contacts. The 25 electron barriers that were calculated at 0.6 eV or less, with 1.5 eV or more for holes, were 0.5 eV too low on average. About a fifth of the library was added after this comparison: most of its magnets, ordered alloys and semimetals, every crystal of over 24 atoms, and those with Pr, Nd or a noble gas. Eleven electron barriers with those metals, seven of them Cr's, were then 0.77 eV off, or 0.43 without Cr on BN, which was 2.2 eV too low. Three more were stopped unfinished.", "properties": {"electron barrier": {"bar": "missed, with an error in a change of substrate of 0.63 eV, against a bar of 0.40 and 1.31 for predicting no change", "least_change_taken_as_resolved": "0.65 eV"}, "hole barrier": {"bar": "missed, with an error in a change of substrate of 0.80 eV, against a bar of 0.40 and 1.71 for predicting no change", "least_change_taken_as_resolved": "0.8 eV"}}, "failed": {"a barrier's change between two metals on one substrate": "an error of 0.44 eV, against a bar of 0.40 and 0.38 for predicting no change", "work of separation": "an error in a change of 1.04 J/m², against a bar of 0.45 and 0.54 for predicting no change"}}, "known_limit": "Against measurements of liquid metals on crystals with a gap, this method's works of separation did worse than predicting no change. They are those of ideal, clean faces, and can be many times the measured ones, above all on diamond, SiC and nitrides.", "warnings": ["r²SCAN often makes a magnetic metal's moments too large, as it may MnPt's.", "Nothing tests how far the two crystals would react in time, or whether this interface could be grown. Other faces, endings or oxygen contents can give very different values."], "caution": "Some of these results are doubtful; see the notes after them.", "substrate": {"formula": "CaAgP", "space_group": "P-62m", "lattice_lengths_A": [7.004, 7.004, 4.173], "face": "(10-10)", "cells_in_the_ending": 1, "outer_planes_before_relaxing": "Ag, P at 0.5 Å, Ca at 1.0 Å, Ca at 2.0 Å", "on_the_relaxed_bare_face": "each element's outermost atom lies at a depth of 0.0 Å for Ag, 0.3 Å for P and 0.5 Å for Ca", "hse06_gap_eV": 0.14, "r2scan_rvv10_gap_without_spin_orbit_coupling_eV": 0.08, "spin_orbit_coupling_included": true, "bare_ionisation_energy_eV": 3.72, "bare_electron_affinity_eV": 3.58}, "film": {"formula": "MnPt", "space_group": "P4/mmm", "lattice_lengths_A": [2.826, 2.826, 3.649], "face": "(110)", "cells_in_the_ending": 1, "outer_planes_before_relaxing": "MnPt, MnPt at 2.0 Å", "on_the_relaxed_bare_face": "each element's outermost atom lies at a depth of 0.0 Å for Mn and 0.2 Å for Pt", "note": "The lattice lengths are the unstrained crystal's, and the bare levels the strained film's.", "bare_work_function_eV": 4.56}, "fit": "2 cells of MnPt(110) on 1 of CaAgP(10-10), with [1-10] along [0001], in 29.2 Å² and 60 atoms; the film is strained by +4.4% and −4.0% in the plane and −0.2% along its normal", "values": {"electron_barrier_eV": -0.19, "hole_barrier_eV": 0.33, "work_of_separation_J_per_m2": 2.67, "shortest_distance_across_A": 2.46, "interface_dipole_eV": 1.17}, "standard_errors": {"electron_barrier_eV": 0.2, "hole_barrier_eV": 0.2, "interface_dipole_eV": 0.2}, "definitions": {"electron_barrier_eV": "The substrate's conduction edge less the Fermi level.", "hole_barrier_eV": "The Fermi level less the substrate's valence edge.", "work_of_separation_J_per_m2": "The energy to part the interface into two relaxed slabs, with the film still strained.", "shortest_distance_across_A": "The shortest distance between an atom of the substrate and one of the film.", "interface_dipole_eV": "How far joining raises the film's levels against the substrate's, from where a common vacuum level puts them.", "standard_errors": "Rough allowances for tied endings, a field in a slab, charge in r²SCAN's bands or a semimetal's gap on the k-mesh. They aren't statistical, and leave out the method's own error."}, "search": ["the learned potential PET-MAD, with D3's dispersion, relaxed 30 placings of 3 pairs of endings, and has a work of separation of 3.17 J/m² for this one", "CaAgP ends, before relaxing and in one cell of its face, in Ag, P at 0.5 Å, Ca at 1.0 Å, Ca at 2.0 Å", "MnPt ends, before relaxing and in one cell of its face, in MnPt, MnPt at 2.0 Å", "MnPt's (110) is (100) on the fcc-like axes that are often used for it", "the potential has no spin, and was given V in place of Mn", "in the search, magnetic MnPt kept its bulk's structure throughout"], "other_endings": ["in the same DFT with CaAgP ending in CaAgP, Ag at 1.5 Å, P at 2.0 Å, Ca at 2.5 Å, which ranks 0.49 J/m² behind: electron barrier −0.03 eV, hole barrier 0.17 eV, dipole +1.42 eV and work of separation 2.18 J/m², with a bare ionisation energy of 3.30 eV for CaAgP and Mn–P nearest across (its joined cell's furthest atom, of P, moved 0.29 Å; less sure, for charge in r²SCAN's own bands and a negative barrier)", "in the same DFT with CaAgP ending in Ca, P at 0.5 Å, Ag at 1.0 Å, CaAgP at 2.5 Å, which ranks 0.78 J/m² behind: electron barrier 0.12 eV, hole barrier 0.02 eV, dipole +2.03 eV and work of separation 1.87 J/m², with a bare ionisation energy of 2.55 eV for CaAgP and Pt–P nearest across (its joined cell's furthest atom, of Ca, moved 0.39 Å; less sure, for charge in r²SCAN's own bands)"], "bonding": "shortest distance across 2.46 Å (Mn–P, the film's atom first); contacts within 1.17 times their covalent radii and 0.7 Å of both atoms' shortest: Mn–P 6.8 per nm² at 2.46–2.60 Å, Mn–Ag 6.8 per nm² at 2.51–2.70 Å, Pt–P 6.8 per nm² at 2.63–2.68 Å, Pt–Ag 6.8 per nm² at 2.80–2.82 Å, Pt–Ca 6.8 per nm² at 3.07–3.12 Å", "magnetism": ["bulk MnPt is antiferromagnetic, with 4.0 µB on Mn, which came lowest from 6 collinear starts in VASP's r²SCAN before it was relaxed, by 72 meV for each magnetic atom; longer and non-collinear orders weren't tried, and the real crystal's may differ", "in our DFT code's spheres, which differ from VASP's, its magnetic atoms nearest the interface have 3.8 to 4.0 µB on Mn, against 4.3 µB on Mn at the bare face; inside the slab they have 4.0 µB on Mn", "MnPt's cells are counted as magnetic ones, and its slab's moments needn't cancel", "with spins started as in the bulk, the joined cell has −0.5 µB, and its parts 0.0"], "moments_of_the_structures_atoms_bohr_magnetons": [0.0, -0.0, -0.0, -0.0, -0.0, 0.0, 0.0, -0.0, 0.0, 0.0, 0.0, 0.0, 0.0, -0.0, 0.0, -0.0, -0.0, -0.0, 0.0, -0.0, -0.0, -0.0, -0.0, -0.0, -0.0, -0.0, -0.0, -0.0, 0.0, -0.0, 0.0, -0.01, 0.01, -0.02, -0.04, 0.02, -0.01, -4.21, 4.02, -0.04, 0.03, -4.04, 4.05, -0.03, 0.02, -4.04, 3.8, -0.0, -0.01, -4.21, 4.02, -0.04, 0.04, -4.03, 4.03, -0.01, 0.06, -4.03, 4.0, 0.1], "structure": {"cell_A": [[4.173, 0.0, 0.0], [0.0, 7.004, 0.0], [0.0, 0.0, 48.0]], "symbols": "Ca Ag P Ag P Ca Ca P Ag Ca Ag P Ag P Ca Ca P Ag Ca Ag P Ag P Ca Ca P Ag Ca Ag P Ag P Ca Ca P Ag Pt Mn Mn Pt Pt Mn Mn Pt Pt Mn Mn Pt Pt Mn Mn Pt Pt Mn Mn Pt Pt Mn Mn Pt", "substrate_atoms": 36, "positions_from_the_learned_potential_A": [[4.17, 2.83, 6.89], [2.09, 5.46, 7.03], [0.0, 0.02, 6.88], [2.08, 0.91, 8.36], [2.09, 3.49, 8.76], [4.17, 5.59, 9.37], [4.17, 2.03, 10.39], [2.09, 7.0, 10.91], [2.09, 4.38, 11.37], [0.0, 6.39, 12.9], [2.09, 1.74, 12.9], [0.0, 3.5, 12.9], [2.09, 4.38, 14.42], [2.09, 0.0, 14.92], [0.0, 2.06, 15.4], [0.0, 5.56, 16.46], [2.09, 3.5, 16.94], [2.09, 0.88, 17.44], [0.0, 2.89, 18.96], [2.09, 5.25, 18.96], [0.0, 7.0, 18.96], [2.09, 0.88, 20.49], [2.09, 3.5, 20.98], [0.0, 5.56, 21.47], [0.0, 2.06, 22.53], [2.09, 7.0, 23.01], [2.09, 4.38, 23.51], [0.0, 6.4, 24.97], [2.09, 1.77, 25.03], [0.0, 3.5, 25.1], [2.09, 4.29, 26.54], [2.08, 6.94, 26.86], [0.03, 2.05, 27.7], [4.17, 5.51, 28.5], [1.99, 3.71, 29.43], [2.15, 0.48, 29.21], [2.24, 3.82, 41.12], [0.15, 2.07, 41.12], [2.24, 2.07, 39.12], [0.15, 3.82, 39.12], [2.24, 3.82, 37.13], [0.15, 2.07, 37.13], [2.24, 2.07, 35.14], [0.15, 3.82, 35.14], [2.24, 3.82, 33.14], [0.15, 2.07, 33.14], [2.24, 2.07, 31.15], [0.15, 3.82, 31.15], [2.24, 0.32, 41.12], [0.15, 5.57, 41.12], [2.24, 5.57, 39.12], [0.15, 0.32, 39.12], [2.24, 0.32, 37.13], [0.15, 5.57, 37.13], [2.24, 5.57, 35.14], [0.15, 0.32, 35.14], [2.24, 0.32, 33.14], [0.15, 5.57, 33.14], [2.24, 5.57, 31.15], [0.15, 0.32, 31.15]], "relaxed_positions_A": [[4.17, 2.83, 6.89], [2.09, 5.46, 7.03], [0.0, 0.02, 6.88], [2.08, 0.91, 8.36], [2.09, 3.49, 8.76], [4.17, 5.59, 9.37], [4.17, 2.03, 10.39], [2.09, 7.0, 10.91], [2.09, 4.38, 11.37], [0.0, 6.39, 12.9], [2.09, 1.74, 12.9], [0.0, 3.5, 12.9], [2.09, 4.38, 14.42], [2.09, 0.0, 14.92], [0.0, 2.06, 15.4], [0.0, 5.56, 16.46], [2.09, 3.5, 16.94], [2.09, 0.88, 17.44], [0.0, 2.89, 18.96], [2.09, 5.25, 18.96], [0.0, 7.0, 18.96], [2.09, 0.88, 20.49], [2.09, 3.5, 20.98], [0.0, 5.56, 21.47], [0.0, 2.06, 22.53], [2.09, 7.0, 23.01], [2.09, 4.38, 23.51], [0.01, 6.39, 25.01], [2.09, 1.77, 25.04], [0.01, 3.48, 25.09], [2.1, 4.34, 26.56], [2.1, 6.98, 26.9], [0.02, 2.05, 27.74], [4.2, 5.57, 28.55], [2.11, 3.63, 29.4], [2.12, 0.52, 29.29], [2.16, 3.79, 41.18], [0.08, 2.04, 41.18], [2.16, 2.04, 39.19], [0.08, 3.79, 39.19], [2.16, 3.79, 37.19], [0.08, 2.04, 37.19], [2.16, 2.04, 35.18], [0.08, 3.8, 35.16], [2.16, 3.82, 33.16], [0.07, 2.05, 33.15], [2.15, 2.05, 31.28], [0.06, 3.76, 31.04], [2.16, 0.29, 41.18], [0.08, 5.54, 41.18], [2.16, 5.54, 39.19], [0.08, 0.29, 39.19], [2.16, 0.29, 37.19], [0.08, 5.54, 37.19], [2.16, 5.54, 35.19], [0.07, 0.28, 35.18], [2.15, 0.27, 33.19], [0.07, 5.53, 33.1], [2.14, 5.55, 31.13], [0.05, 0.3, 31.15]], "largest_force_eV_per_A": 0.057}, "notes_on_the_results": {"warnings": ["The Fermi level has reached r²SCAN's own conduction band, whose carriers hold it back, so the barriers are less sure. The edges are read just behind the relaxed atoms.", "A negative barrier's size isn't reliable, since the edges were corrected after the charge had settled, and the k-mesh misses the band's extremum. It means that there is little or no barrier, and that the other is about the gap."]}, "run_times": ["structure search with the learned potential PET-MAD and D3 (60 atoms): 123 s on 16 vCPUs (AMD EPYC).", "r²SCAN+rVV10 potentials and edges of a bulk crystal in our DFT code (9 atoms): 7 s on 16 vCPUs (AMD EPYC).", "HSE06 band edges of a bulk crystal in our DFT code (9 atoms): 9 s on 16 vCPUs (AMD EPYC).", "r²SCAN+rVV10 relaxation of a slab in our DFT code, 7 runs (24 to 60 atoms): 43 to 642 s each on 16 vCPUs (Intel Xeon).", "r²SCAN+rVV10 single point of a slab in our DFT code, 7 runs (24 to 60 atoms): 47 to 506 s each on 16 vCPUs (Intel Xeon)."]}